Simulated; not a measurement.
{"material": "Fm-3m PbTe(100) on Fd-3m Ge(100)", "family": "junctions of semiconductors and insulators", "design": {"substrate": "Ge", "film": "PbTe", "fit": 1}, "method": "One abrupt interface between two stoichiometric slabs in vacuum, at 0 K, with the film strained to the substrate. Indices are on the axes of each space group's standard setting. Each crystal was relaxed beforehand in r²SCAN+rVV10 in VASP. The learned potential PET-MAD ranked its faces and endings, and with D3 chose the arrangement, and but for magnetic metals and some other magnets set the film's thinning and inner displacements and each slab's far face, which DFT holds as they are. r²SCAN+rVV10 in our DFT code (PAW, 480 eV, dipole correction) relaxed up to 6 Å on each side of the interface, and the same atoms of each slab alone, for up to three pairs of endings. The values are those of the pair with the highest work of separation less the cost of its two cuts, which is the potential's less what the bare slabs gain in DFT. Band edges are those of the unstrained bulk crystals in HSE06, plus any spin–orbit shift, lined up by the atoms' potentials in each slab's middle, and followed to the interface along any field there. The spin–orbit shifts of PbTe are HSE06's own, on that build. They're how far the whole zone's edges move, against the mean potential, when the coupling is turned on. The spin–orbit shifts of Ge are from r²SCAN in VASP.", "check_against_measurements": {"summary": "The valence offsets were compared with published measurements on 103 pairs, whatever face was measured, and the conduction offsets on 40, many of them derived from measured gaps. They were 0.91 and 0.93 eV off (root mean square). Half of the valence offsets were within 0.38 eV, but 19 missed by over 1 eV, and the worst by 3.9 eV. Sorted afterwards, those with a face that is said to be made neutral by a partly filled plane, or with a warning of a field, did no better than predicting no change, and those with a gap of over 6 eV were about 1.2 eV off. The work and the dipole are unchecked. About a fifth of the library was added after this comparison: most of its magnets, ordered alloys and semimetals, every crystal of over 24 atoms, and those with Pr, Nd or a noble gas.", "properties": {"valence offset": {"bar": "missed, with a mean error in a change of 0.92 eV, against a bar of 0.35 and 1.76 for predicting no change", "least_change_taken_as_resolved": "0.95 eV"}, "conduction offset": {"bar": "missed, with a mean error in a change of 0.70 eV, against a bar of 0.35 and 1.42 for predicting no change", "least_change_taken_as_resolved": "0.95 eV"}}}, "known_limit": "Our DFT code often warns that a k-mesh, which is shifted off Γ, lacks the crystal's symmetry. For 107 bulk crystals with that warning, the HSE06 gaps were within 0.1 eV of VASP's. Its effect on the slabs is untested.", "warnings": ["Nothing tests how far the two crystals would react in time, or whether this interface could be grown. Other faces, endings or oxygen contents can give very different values."], "caution": "Some of these results are doubtful; see the notes after them.", "substrate": {"formula": "Ge", "space_group": "Fd-3m", "lattice_lengths_A": [5.658, 5.658, 5.658], "face": "(100)", "cells_in_the_ending": 1, "outer_planes_before_relaxing": "Ge, Ge at 1.4 Å, Ge at 2.8 Å", "hse06_gap_eV": 0.67, "r2scan_rvv10_gap_without_spin_orbit_coupling_eV": 0.44, "spin_orbit_coupling_included": true, "bare_ionisation_energy_eV": 4.46, "bare_electron_affinity_eV": 3.79}, "film": {"formula": "PbTe", "space_group": "Fm-3m", "lattice_lengths_A": [6.508, 6.508, 6.508], "face": "(100)", "cells_in_the_ending": 1, "outer_planes_before_relaxing": "PbTe, PbTe at 3.3 Å", "on_the_relaxed_bare_face": "each element's outermost atom lies at a depth of 0.0 Å for Te and 0.2 Å for Pb", "note": "The lattice lengths are the unstrained crystal's, and the bare levels the strained film's.", "hse06_gap_eV": 0.2, "r2scan_rvv10_gap_without_spin_orbit_coupling_eV": 1.03, "spin_orbit_coupling_included": true, "bare_ionisation_energy_eV": 4.65, "bare_electron_affinity_eV": 4.45}, "fit": "4 cells of PbTe(100) on 5 of Ge(100), with [01-1] along [01-3], in 80.0 Å² and 146 atoms; the film is strained by −2.8% and −2.8% in the plane and +0.2% along its normal", "values": {"valence_offset_eV": null, "conduction_offset_eV": null, "work_of_separation_J_per_m2": 0.86, "shortest_distance_across_A": 2.67, "interface_dipole_eV": null, "alignment": null}, "standard_errors": {}, "definitions": {"valence_offset_eV": "The film's valence edge less the substrate's.", "conduction_offset_eV": "The film's conduction edge less the substrate's.", "work_of_separation_J_per_m2": "The energy to part the interface into two relaxed slabs, with the film still strained.", "shortest_distance_across_A": "The shortest distance between an atom of the substrate and one of the film.", "interface_dipole_eV": "How far joining raises the film's levels against the substrate's, from where a common vacuum level puts them."}, "search": ["the learned potential PET-MAD, with D3's dispersion, relaxed 32 placings, and has a work of separation of 0.94 J/m² for this one", "Ge ends, before relaxing and in one cell of its face, in Ge, Ge at 1.4 Å, Ge at 2.8 Å", "PbTe ends, before relaxing and in one cell of its face, in PbTe, PbTe at 3.3 Å", "the far face of Ge, away from the interface, is capped with hydrogen, which the count of atoms includes"], "other_endings": [], "bonding": "shortest distance across 2.67 Å (Te–Ge, the film's atom first); contacts within 1.17 times their covalent radii and 0.7 Å of both atoms' shortest: Te–Ge 3.7 per nm² at 2.67–2.76 Å, Pb–Ge 3.7 per nm² at 2.83–2.89 Å", "structure": {"cell_A": [[4.001, 8.002, 0.0], [-8.002, 4.001, 0.0], [0.0, 0.0, 60.48]], "symbols": "Ge Ge Ge Ge Ge Ge Ge Ge Ge Ge Ge Ge Ge Ge Ge Ge H H Ge Ge Ge Ge Ge Ge Ge Ge Ge Ge Ge Ge Ge Ge Ge Ge H H Ge Ge Ge Ge Ge Ge Ge Ge Ge Ge Ge Ge Ge Ge Ge Ge H H Ge Ge Ge Ge Ge Ge Ge Ge Ge Ge Ge Ge Ge Ge Ge Ge H H Ge Ge Ge Ge Ge Ge Ge Ge Ge Ge Ge Ge Ge Ge Ge Ge H H Pb Te Pb Te Pb Te Pb Te Pb Te Pb Te Pb Te Pb Te Pb Te Pb Te Pb Te Pb Te Pb Te Pb Te Pb Te Pb Te Pb Te Pb Te Pb Te Pb Te Pb Te Pb Te Pb Te Pb Te Pb Te Pb Te Pb Te Pb Te", "substrate_atoms": 90, "positions_from_the_learned_potential_A": [[-4.0, 6.01, 8.85], [-4.0, 4.01, 10.23], [-2.0, 4.01, 11.64], [-2.0, 6.01, 13.06], [-4.0, 6.0, 14.47], [-4.0, 8.0, 15.89], [-2.0, 8.0, 17.3], [-2.0, 6.0, 18.72], [-4.0, 6.0, 20.13], [-4.0, 4.0, 21.55], [-2.0, 4.0, 22.96], [-2.0, 6.0, 24.38], [-4.02, 5.93, 25.79], [-4.05, 3.87, 27.19], [-2.07, 3.94, 28.61], [-2.78, 6.0, 29.74], [-2.81, 6.02, 7.91], [-5.19, 6.01, 7.91], [-4.0, 10.01, 8.85], [-4.0, 8.01, 10.23], [-2.0, 8.01, 11.64], [-2.0, 10.01, 13.06], [-4.0, 10.0, 14.47], [-4.0, 12.0, 15.89], [-6.0, 4.0, 17.3], [-2.0, 10.0, 18.72], [-4.0, 10.0, 20.13], [-4.0, 8.0, 21.55], [-2.0, 8.0, 22.96], [-2.0, 10.0, 24.38], [-4.01, 10.05, 25.78], [-4.06, 8.0, 27.1], [-2.14, 8.07, 28.59], [-2.8, 9.96, 30.04], [-2.81, 10.02, 7.91], [2.81, 6.01, 7.91], [0.01, 2.01, 8.85], [0.0, 0.01, 10.23], [-6.0, 4.01, 11.64], [-6.0, 6.01, 13.06], [-0.0, 2.0, 14.47], [-0.0, 4.0, 15.89], [-6.0, 8.0, 17.3], [-6.0, 6.0, 18.72], [0.0, 2.0, 20.13], [0.0, 0.0, 21.55], [-6.0, 4.0, 22.96], [-6.0, 6.0, 24.38], [0.01, 2.08, 25.79], [0.04, 0.09, 27.18], [-6.02, 3.95, 28.7], [-5.35, 5.92, 30.05], [-6.81, 6.02, 7.91], [-1.19, 2.01, 7.91], [0.01, 6.01, 8.85], [0.0, 4.01, 10.23], [-6.0, 8.01, 11.64], [2.0, 6.01, 13.06], [-0.0, 6.0, 14.47], [-0.0, 8.0, 15.89], [2.0, 8.0, 17.3], [2.0, 6.0, 18.72], [0.0, 6.0, 20.13], [-0.0, 4.0, 21.55], [-6.0, 8.0, 22.96], [2.0, 6.0, 24.38], [0.01, 6.0, 25.85], [0.02, 4.03, 27.32], [-5.91, 8.0, 28.73], [2.64, 6.08, 29.99], [1.19, 6.02, 7.91], [-1.19, 6.01, 7.91], [-4.0, 2.01, 8.85], [0.0, 8.01, 10.23], [2.0, 8.01, 11.64], [-2.0, 2.0, 13.06], [-0.0, 10.0, 14.47], [-4.0, 4.0, 15.89], [-2.0, 4.0, 17.3], [-2.0, 2.0, 18.72], [-4.0, 2.0, 20.13], [-0.0, 8.0, 21.55], [2.0, 8.0, 22.96], [-2.0, 2.0, 24.38], [-0.01, 9.92, 25.78], [-0.02, 8.0, 27.32], [2.08, 8.05, 28.64], [-1.55, 2.06, 30.09], [-2.81, 2.02, 7.91], [-1.19, 10.01, 7.91], [-2.54, 9.11, 52.37], [-3.54, 2.1, 52.57], [-3.55, 2.1, 49.41], [-2.55, 9.1, 49.27], [-2.54, 9.11, 46.01], [-3.54, 2.1, 46.01], [-3.54, 2.1, 42.75], [-2.54, 9.11, 42.75], [-2.54, 9.11, 39.49], [-3.54, 2.1, 39.49], [-3.52, 2.1, 36.31], [-2.52, 9.11, 36.36], [-2.36, 9.11, 32.75], [-3.39, 2.04, 32.08], [-4.54, 5.1, 52.37], [-1.54, 6.1, 52.57], [-1.55, 6.1, 49.41], [-4.55, 5.1, 49.27], [-4.54, 5.11, 46.01], [-1.54, 6.11, 46.01], [-1.54, 6.11, 42.75], [-4.54, 5.11, 42.75], [-4.54, 5.11, 39.49], [-1.54, 6.11, 39.49], [-1.55, 6.12, 36.32], [-4.53, 5.09, 36.29], [-4.69, 5.07, 32.75], [-1.57, 6.02, 32.11], [1.46, 7.1, 52.37], [-7.54, 4.1, 52.57], [-7.55, 4.1, 49.41], [1.45, 7.1, 49.27], [1.46, 7.11, 46.01], [-7.54, 4.11, 46.01], [-7.54, 4.11, 42.75], [1.46, 7.11, 42.75], [1.46, 7.11, 39.49], [-7.54, 4.11, 39.49], [-7.56, 4.11, 36.2], [1.45, 7.1, 36.31], [1.54, 6.86, 32.52], [-7.58, 4.01, 33.14], [-0.54, 3.1, 52.37], [-5.54, 8.1, 52.57], [-5.55, 8.1, 49.41], [-0.55, 3.1, 49.27], [-0.54, 3.1, 46.01], [-5.54, 8.11, 46.01], [-5.54, 8.11, 42.75], [-0.54, 3.1, 42.75], [-0.54, 3.1, 39.49], [-5.54, 8.11, 39.49], [-5.52, 8.11, 36.2], [-0.55, 3.12, 36.22], [-0.41, 2.96, 32.68], [-5.34, 8.06, 33.16]], "relaxed_positions_A": [[-4.0, 6.01, 8.85], [-4.0, 4.01, 10.23], [-2.0, 4.01, 11.64], [-2.0, 6.01, 13.06], [-4.0, 6.0, 14.47], [-4.0, 8.0, 15.89], [-2.0, 8.0, 17.3], [-2.0, 6.0, 18.72], [-4.0, 6.0, 20.13], [-4.0, 4.0, 21.55], [-2.0, 4.0, 22.96], [-2.0, 6.0, 24.38], [-4.02, 5.94, 25.77], [-4.08, 3.93, 27.22], [-2.08, 3.92, 28.62], [-2.64, 6.0, 29.77], [-2.81, 6.02, 7.91], [-5.19, 6.01, 7.91], [-4.0, 10.01, 8.85], [-4.0, 8.01, 10.23], [-2.0, 8.01, 11.64], [-2.0, 10.01, 13.06], [-4.0, 10.0, 14.47], [-4.0, 12.0, 15.89], [-6.0, 4.0, 17.3], [-2.0, 10.0, 18.72], [-4.0, 10.0, 20.13], [-4.0, 8.0, 21.55], [-2.0, 8.0, 22.96], [-2.0, 10.0, 24.38], [-3.99, 10.07, 25.78], [-4.0, 7.99, 27.05], [-2.09, 8.09, 28.57], [-2.8, 9.94, 30.04], [-2.81, 10.02, 7.91], [2.81, 6.01, 7.91], [0.01, 2.01, 8.85], [0.0, 0.01, 10.23], [-6.0, 4.01, 11.64], [-6.0, 6.01, 13.06], [0.0, 2.0, 14.47], [0.0, 4.0, 15.89], [-6.0, 8.0, 17.3], [-6.0, 6.0, 18.72], [0.0, 2.0, 20.13], [0.0, 0.0, 21.55], [-6.0, 4.0, 22.96], [-6.0, 6.0, 24.38], [0.01, 2.06, 25.78], [0.05, 0.1, 27.2], [-6.04, 3.96, 28.8], [-5.21, 6.13, 29.91], [-6.81, 6.02, 7.91], [-1.19, 2.01, 7.91], [0.01, 6.01, 8.85], [0.0, 4.01, 10.23], [-6.0, 8.01, 11.64], [2.0, 6.01, 13.06], [0.0, 6.0, 14.47], [0.0, 8.0, 15.89], [2.0, 8.0, 17.3], [2.0, 6.0, 18.72], [0.0, 6.0, 20.13], [0.0, 4.0, 21.55], [-6.0, 8.0, 22.96], [2.0, 6.0, 24.38], [-0.0, 6.02, 25.83], [-0.01, 4.02, 27.27], [-5.92, 8.09, 28.57], [2.65, 6.06, 29.9], [1.19, 6.02, 7.91], [-1.19, 6.01, 7.91], [-4.0, 2.01, 8.85], [0.0, 8.01, 10.23], [2.0, 8.01, 11.64], [-2.0, 2.0, 13.06], [0.0, 10.0, 14.47], [-4.0, 4.0, 15.89], [-2.0, 4.0, 17.3], [-2.0, 2.0, 18.72], [-4.0, 2.0, 20.13], [0.0, 8.0, 21.55], [2.0, 8.0, 22.96], [-2.0, 2.0, 24.38], [-0.02, 9.96, 25.79], [0.01, 8.01, 27.27], [2.07, 8.04, 28.6], [-1.6, 1.99, 30.07], [-2.81, 2.02, 7.91], [-1.19, 10.01, 7.91], [-2.42, 8.84, 52.23], [-3.42, 1.83, 52.43], [-3.42, 1.84, 49.27], [-2.42, 8.84, 49.13], [-2.42, 8.84, 45.87], [-3.42, 1.84, 45.87], [-3.42, 1.84, 42.61], [-2.42, 8.84, 42.61], [-2.42, 8.84, 39.35], [-3.42, 1.84, 39.35], [-3.38, 1.76, 36.22], [-2.41, 8.82, 36.18], [-2.42, 8.82, 32.62], [-3.41, 1.44, 32.08], [-4.42, 4.84, 52.23], [-1.42, 5.83, 52.43], [-1.42, 5.84, 49.27], [-4.42, 4.84, 49.13], [-4.42, 4.84, 45.87], [-1.42, 5.84, 45.87], [-1.42, 5.84, 42.61], [-4.42, 4.84, 42.61], [-4.42, 4.84, 39.35], [-1.42, 5.84, 39.35], [-1.4, 5.84, 36.2], [-4.4, 4.8, 36.1], [-4.44, 4.42, 33.04], [-1.54, 5.69, 32.18], [1.58, 6.84, 52.23], [-7.42, 3.83, 52.43], [-7.42, 3.84, 49.27], [1.58, 6.84, 49.13], [1.58, 6.84, 45.87], [-7.42, 3.84, 45.87], [-7.42, 3.84, 42.61], [1.58, 6.84, 42.61], [1.58, 6.84, 39.35], [-7.42, 3.84, 39.35], [-7.46, 3.8, 36.1], [1.58, 6.8, 36.19], [1.61, 6.42, 32.5], [-7.51, 3.7, 33.04], [-0.42, 2.84, 52.23], [-5.42, 7.83, 52.43], [-5.42, 7.84, 49.27], [-0.42, 2.83, 49.13], [-0.42, 2.84, 45.87], [-5.42, 7.84, 45.87], [-5.42, 7.84, 42.61], [-0.42, 2.84, 42.61], [-0.42, 2.84, 39.35], [-5.42, 7.84, 39.35], [-5.41, 7.82, 36.19], [-0.41, 2.83, 36.15], [-0.49, 2.64, 32.66], [-5.39, 7.29, 32.41]], "largest_force_eV_per_A": 0.06}, "notes_on_the_results": {"warnings": ["Spin–orbit coupling may close or invert PbTe's gap, so its edges may be out by a few tenths of an eV.", "Alone, the slab of Ge has rearranged, moving an atom of Ge by 1.2 Å. Its bare levels are that slab's, and the work is measured against it.", "The comparison with measurements had no search of the whole zone, and took every spin–orbit shift from r²SCAN, so it doesn't test how the edges of PbTe are found here."], "why_null": "Values of valence_offset_eV, conduction_offset_eV, alignment and interface_dipole_eV that aren't known to be sound are left out."}, "run_times": ["structure search with the learned potential PET-MAD and D3 (146 atoms): 269 s on 16 vCPUs (AMD EPYC).", "r²SCAN+rVV10 potentials and edges of a bulk crystal in our DFT code, 2 runs (2 atoms): 3 to 8 s each on 16 vCPUs (AMD EPYC, Intel Xeon).", "HSE06 band edges of a bulk crystal in our DFT code, 2 runs (2 atoms): 4 to 7 s each on 16 vCPUs (AMD EPYC).", "r²SCAN+rVV10 relaxation of a slab in our DFT code, 3 runs (56 to 146 atoms): 58 to 1,179 s each on 16 vCPUs (AMD EPYC).", "r²SCAN+rVV10 single point of a slab in our DFT code (146 atoms): 385 s on 60 vCPUs (Intel Xeon).", "r²SCAN+rVV10 single point of a slab in our DFT code, 2 runs (56 to 90 atoms): 92 to 156 s each on 16 vCPUs (AMD EPYC).", "HSE06 band edges of Ge, at listed points and over the zone, in our DFT code (2 atoms): 8 s on 16 vCPUs (AMD EPYC).", "HSE06 band edges of PbTe, at listed points and over the zone, in our DFT code (2 atoms): 8 s on 16 vCPUs (AMD EPYC).", "HSE06 band edges of PbTe over the zone, without and with spin–orbit coupling, each started from r²SCAN, in our DFT code (2 atoms): 23 s on 16 vCPUs (Intel Xeon)."]}